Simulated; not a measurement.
{"material": "P4/mmm FeNi(100) on Fd-3m ZnFe₂O₄(110)", "family": "metals on semiconductors and insulators", "design": {"substrate": "ZnFe2O4", "film": "FeNi", "fit": 1}, "method": "One abrupt interface between two stoichiometric slabs in vacuum, at 0 K, with the film strained to the substrate. Indices are on the axes of each space group's standard setting. Each crystal was relaxed beforehand in r²SCAN+rVV10 in VASP. The learned potential PET-MAD ranked its faces and endings, and with D3 chose the arrangement, and but for magnetic metals and some other magnets set the film's thinning and inner displacements and each slab's far face, which DFT holds as they are. r²SCAN+rVV10 in our DFT code (PAW, 480 eV, dipole correction) relaxed up to 6 Å on each side of the interface, and the same atoms of each slab alone, for up to three pairs of endings. The values are those of the pair with the highest work of separation less the cost of its two cuts, which is the potential's less what the bare slabs gain in DFT. Band edges are those of the unstrained bulk crystals in HSE06, plus any spin–orbit shift from r²SCAN in VASP, lined up by the atoms' potentials in each slab's middle, and followed to the interface along any field there.", "check_against_measurements": {"summary": "The barriers were compared with published measurements on 249 pairs, whatever face was measured and with a pair's two barriers related by its measured gap, and were 0.45 eV off for electrons and 0.53 for holes (root mean square), with the largest misses on wide gaps. Their differences between two substrates under one metal beat predicting none, though for electrons only narrowly without the gaps of over 5 eV, but those between two metals on one substrate didn't: they were 0.44 eV off against 0.38, though 70% of those measured at 0.2 eV or more had the right sign. The works were compared with those of 62 pairs, mostly from liquid drops on ceramics or glass and then raised by 28% (the median by which the solid metals' calculated surface energies exceed their liquids' measured surface tensions), and were 0.76 J/m² too high on average, most of all on nitrides, SiC and diamond, and their differences were worse than predicting none (1.04 against 0.54 J/m²). The dipole is unchecked. Where two metals' barriers were calculated to differ by 0.65 eV or more, the measured difference was typically a third of that, so a ranking of metals is the calculation's, and may not hold in real contacts. The 25 electron barriers that were calculated at 0.6 eV or less, with 1.5 eV or more for holes, were 0.5 eV too low on average. About a fifth of the library was added after this comparison: most of its magnets, ordered alloys and semimetals, every crystal of over 24 atoms, and those with Pr, Nd or a noble gas. Eleven electron barriers with those metals, seven of them Cr's, were then 0.77 eV off, or 0.43 without Cr on BN, which was 2.2 eV too low. Three more were stopped unfinished.", "properties": {"electron barrier": {"bar": "missed, with an error in a change of substrate of 0.63 eV, against a bar of 0.40 and 1.31 for predicting no change", "least_change_taken_as_resolved": "0.65 eV"}, "hole barrier": {"bar": "missed, with an error in a change of substrate of 0.80 eV, against a bar of 0.40 and 1.71 for predicting no change", "least_change_taken_as_resolved": "0.8 eV"}}, "failed": {"a barrier's change between two metals on one substrate": "an error of 0.44 eV, against a bar of 0.40 and 0.38 for predicting no change", "work of separation": "an error in a change of 1.04 J/m², against a bar of 0.45 and 0.54 for predicting no change"}}, "known_limit": "Against measurements of liquid metals on crystals with a gap, this method's works of separation did worse than predicting no change. They are those of ideal, clean faces, and can be many times the measured ones, above all on diamond, SiC and nitrides. Our DFT code often warns that a k-mesh, which is shifted off Γ, lacks the crystal's symmetry. For 107 bulk crystals with that warning, the HSE06 gaps were within 0.1 eV of VASP's. Its effect on the slabs is untested.", "warnings": ["r²SCAN often makes a magnetic metal's moments too large, as it may FeNi's.", "HSE06 can miss a magnet's gap by over 1 eV. It makes those of iron(III)'s and chromium(III)'s oxides too wide, and those of manganese(II)'s compounds too narrow.", "Only one relative direction of the two magnets' spins was tried.", "Nothing tests how far the two crystals would react in time, or whether this interface could be grown. Other faces, endings or oxygen contents can give very different values."], "caution": "Some of these results are doubtful; see the notes after them.", "substrate": {"formula": "ZnFe2O4", "space_group": "Fd-3m", "lattice_lengths_A": [8.375, 8.375, 8.446], "face": "(110)", "cells_in_the_ending": 1, "outer_planes_before_relaxing": "FeO₂, Zn₂Fe₂O₄ at 1.6 Å, Fe₂O₄ at 3.1 Å (the cut goes through a plane of Fe₂O₄, and leaves it partly filled, with FeO₂)", "on_the_relaxed_bare_face": "each element's outermost atom lies at a depth of 0.0 Å for O, 0.2 Å for Fe and 1.4 Å for Zn", "space_group_note": "The group is that without the spins. The cell was relaxed in a magnetic order of lower symmetry.", "hse06_gap_eV": 2.89, "r2scan_rvv10_gap_without_spin_orbit_coupling_eV": 0.92, "spin_orbit_coupling_included": false, "bare_ionisation_energy_eV": 7.04, "bare_electron_affinity_eV": 4.15}, "film": {"formula": "FeNi", "space_group": "P4/mmm", "lattice_lengths_A": [2.498, 2.498, 3.536], "face": "(100)", "cells_in_the_ending": 1, "outer_planes_before_relaxing": "Fe, Ni at 1.2 Å, Fe at 2.5 Å", "on_the_relaxed_bare_face": "each element's outermost atom lies at a depth of 0.0 Å for Fe and 1.1 Å for Ni", "note": "The lattice lengths are the unstrained crystal's, and the bare levels the strained film's.", "bare_work_function_eV": 4.0}, "fit": "6 cells of FeNi(100) on 1 of ZnFe₂O₄(110), with [021] along [1-10], in 50.0 Å² and 172 atoms; the film is strained by −2.5% and −3.2% in the plane and +3.1% along its normal", "values": {"electron_barrier_eV": 0.85, "hole_barrier_eV": 2.04, "work_of_separation_J_per_m2": 2.44, "shortest_distance_across_A": 1.85, "interface_dipole_eV": -1.0}, "standard_errors": {"electron_barrier_eV": 0.2, "hole_barrier_eV": 0.2, "interface_dipole_eV": 0.2}, "definitions": {"electron_barrier_eV": "The substrate's conduction edge less the Fermi level.", "hole_barrier_eV": "The Fermi level less the substrate's valence edge.", "work_of_separation_J_per_m2": "The energy to part the interface into two relaxed slabs, with the film still strained.", "shortest_distance_across_A": "The shortest distance between an atom of the substrate and one of the film.", "interface_dipole_eV": "How far joining raises the film's levels against the substrate's, from where a common vacuum level puts them.", "standard_errors": "Rough allowances for tied endings, a field in a slab, charge in r²SCAN's bands or a semimetal's gap on the k-mesh. They aren't statistical, and leave out the method's own error."}, "search": ["the learned potential PET-MAD, with D3's dispersion, relaxed 32 placings of 2 pairs of endings, and has a work of separation of 2.73 J/m² for this one", "ZnFe₂O₄ ends, before relaxing and in one cell of its face, in FeO₂, Zn₂Fe₂O₄ at 1.6 Å, Fe₂O₄ at 3.1 Å (the cut goes through a plane of Fe₂O₄, and leaves it partly filled, with FeO₂)", "FeNi ends, before relaxing and in one cell of its face, in Fe, Ni at 1.2 Å, Fe at 2.5 Å", "FeNi's (100) is (110) on the fcc-like axes that are often used for it", "the potential has no spin, and was given Ga in place of Fe and Cr in place of Fe", "in the search, magnetic FeNi kept its bulk's structure throughout"], "other_endings": ["in the same DFT with FeNi ending in Ni, Fe at 1.2 Å, Ni at 2.5 Å, which ranks 0.52 J/m² behind: electron barrier 0.91 eV, hole barrier 1.98 eV, dipole −0.53 eV and work of separation 1.96 J/m², with a bare work function of 4.53 eV for FeNi and Ni–O nearest across (its joined cell's furthest atom, of O, moved 1.27 Å; less sure, for charge in r²SCAN's own bands, a rearranged joined cell and an unsettled relaxation)"], "bonding": "shortest distance across 1.85 Å (Fe–O, the film's atom first); contacts within 1.17 times their covalent radii and 0.7 Å of both atoms' shortest: Fe–O 14.0 per nm² at 1.85–2.19 Å, Fe–Fe 6.0 per nm² at 2.42–2.70 Å, Ni–Fe 4.0 per nm² at 2.56–2.80 Å, Fe–Zn 2.0 per nm² at 2.70 Å", "magnetism": ["bulk ZnFe₂O₄ is antiferromagnetic, with 4.1 µB on Fe, which came lowest from 2 collinear starts in VASP's r²SCAN before it was relaxed, by 27 meV for each magnetic atom; longer and non-collinear orders weren't tried, and the real crystal's may differ", "in our DFT code's spheres, which differ from VASP's, its magnetic atoms nearest the interface have 3.2 µB on Fe, against 3.4 µB on Fe at the bare face; inside the slab they have 3.8 to 3.9 µB on Fe", "ZnFe₂O₄'s cells are counted as magnetic ones, and its slab's moments needn't cancel", "ZnFe₂O₄'s edges leave out spin–orbit coupling", "bulk FeNi is ferromagnetic, with 2.9 µB on Fe and 0.7 µB on Ni and 3.5 µB for each formula unit, which came lowest from 10 collinear starts in VASP's r²SCAN before it was relaxed, by 135 meV for each magnetic atom; longer and non-collinear orders weren't tried, and the real crystal's may differ", "in our DFT code's spheres, which differ from VASP's, its magnetic atoms nearest the interface have 2.6 to 3.1 µB on Fe, against 3.1 µB on Fe at the bare face; inside the slab they have 0.8 µB on Ni and 2.8 to 2.9 µB on Fe", "with spins started as in the bulk, the joined cell has 108.1 µB, and its parts 110.0"], "moments_of_the_structures_atoms_bohr_magnetons": [0.3, 3.45, -0.19, 0.01, 0.01, -3.65, -3.65, 0.16, -0.04, -0.04, 0.16, -0.21, -0.14, 3.77, 3.81, -0.1, -0.07, -0.0, 0.0, -3.84, -3.84, 0.05, 0.15, 0.15, 0.05, -0.11, -0.12, 3.86, 3.85, -0.11, -0.12, -0.0, -0.0, -3.89, -3.89, 0.11, 0.1, 0.1, 0.11, -0.11, -0.11, 3.89, 3.89, -0.11, -0.11, -0.0, -0.0, -3.89, -3.89, 0.11, 0.11, 0.11, 0.11, -0.11, -0.11, 3.89, 3.89, -0.11, -0.11, -0.0, -0.0, -3.89, -3.89, 0.11, 0.11, 0.11, 0.11, -0.11, -0.11, 3.89, 3.89, -0.11, -0.11, -0.0, 0.0, -3.89, -3.89, 0.1, 0.11, 0.11, 0.11, -0.11, -0.1, 3.89, 3.87, -0.12, -0.11, 0.0, -0.0, -3.87, -3.87, 0.1, 0.1, 0.08, 0.09, -0.05, -0.11, 3.73, 3.83, -0.11, -0.1, -0.01, 0.01, -3.56, -3.45, 0.11, 0.06, 0.04, 0.05, 0.02, 3.16, 0.14, 0.9, 2.97, 0.82, 2.91, 0.78, 2.9, 0.79, 2.89, 0.86, 2.72, 0.9, 2.97, 0.82, 2.88, 0.8, 2.84, 0.8, 2.94, 0.86, 3.12, 0.9, 2.98, 0.82, 2.91, 0.8, 2.93, 0.78, 2.96, 0.83, 3.02, 0.9, 2.97, 0.82, 2.86, 0.8, 2.83, 0.8, 2.93, 0.9, 3.09, 0.9, 2.98, 0.81, 2.91, 0.79, 2.86, 0.79, 2.71, 0.85, 2.64, 0.9, 2.98, 0.82, 2.9, 0.78, 2.82, 0.8, 2.8, 0.86, 2.81], "structure": {"cell_A": [[5.922, 0.0, 0.0], [0.0, 8.446, 0.0], [0.0, 0.0, 50.4]], "symbols": "O Fe O Zn Zn Fe Fe O O O O O O Fe Fe O O Zn Zn Fe Fe O O O O O O Fe Fe O O Zn Zn Fe Fe O O O O O O Fe Fe O O Zn Zn Fe Fe O O O O O O Fe Fe O O Zn Zn Fe Fe O O O O O O Fe Fe O O Zn Zn Fe Fe O O O O O O Fe Fe O O Zn Zn Fe Fe O O O O O O Fe Fe O O Zn Zn Fe Fe O O O O O Fe O Ni Fe Ni Fe Ni Fe Ni Fe Ni Fe Ni Fe Ni Fe Ni Fe Ni Fe Ni Fe Ni Fe Ni Fe Ni Fe Ni Fe Ni Fe Ni Fe Ni Fe Ni Fe Ni Fe Ni Fe Ni Fe Ni Fe Ni Fe Ni Fe Ni Fe Ni Fe Ni Fe Ni Fe Ni Fe Ni Fe", "substrate_atoms": 112, "positions_from_the_learned_potential_A": [[1.48, 0.35, 6.94], [1.48, 2.04, 7.34], [1.48, 3.94, 7.29], [4.44, 1.29, 8.92], [1.48, 7.44, 8.3], [2.82, 4.34, 8.69], [0.14, 4.34, 8.69], [0.08, 2.31, 8.66], [5.89, 6.18, 8.6], [2.99, 6.18, 8.6], [2.89, 2.31, 8.66], [1.48, 4.08, 10.05], [4.44, 4.3, 9.77], [4.44, 6.4, 9.83], [1.48, 2.1, 10.12], [1.48, 0.14, 10.15], [4.44, 8.33, 10.14], [1.48, 5.4, 11.54], [4.44, 3.19, 11.47], [0.01, 8.41, 11.49], [2.95, 8.41, 11.49], [3.12, 6.45, 11.47], [2.86, 1.99, 11.51], [0.11, 1.99, 11.51], [5.76, 6.45, 11.47], [4.44, 8.36, 12.81], [1.48, 0.09, 12.81], [1.48, 2.11, 12.93], [4.44, 6.33, 12.93], [4.44, 4.31, 13.05], [1.48, 4.13, 13.05], [4.44, 1.06, 14.41], [1.48, 7.39, 14.41], [2.96, 4.22, 14.41], [5.92, 4.22, 14.41], [0.12, 2.2, 14.41], [5.8, 6.24, 14.41], [3.08, 6.24, 14.41], [2.84, 2.2, 14.41], [1.48, 4.13, 15.77], [4.44, 4.31, 15.77], [4.44, 6.33, 15.89], [1.48, 2.11, 15.89], [1.48, 0.09, 16.01], [4.44, 8.36, 16.01], [1.48, 5.28, 17.37], [4.44, 3.17, 17.37], [5.92, 8.45, 17.37], [2.96, 8.45, 17.37], [3.08, 6.42, 17.37], [2.84, 2.02, 17.37], [0.12, 2.02, 17.37], [5.8, 6.42, 17.37], [4.44, 8.36, 18.74], [1.48, 0.09, 18.74], [1.48, 2.11, 18.85], [4.44, 6.33, 18.85], [4.44, 4.31, 18.97], [1.48, 4.13, 18.97], [4.44, 1.06, 20.33], [1.48, 7.39, 20.33], [2.96, 4.22, 20.33], [5.92, 4.22, 20.33], [0.12, 2.2, 20.33], [5.8, 6.24, 20.33], [3.08, 6.24, 20.33], [2.84, 2.2, 20.33], [1.48, 4.13, 21.7], [4.44, 4.31, 21.7], [4.44, 6.33, 21.82], [1.48, 2.11, 21.82], [1.48, 0.09, 21.93], [4.44, 8.36, 21.93], [1.48, 5.28, 23.3], [4.44, 3.17, 23.3], [5.92, 8.45, 23.3], [2.96, 8.45, 23.3], [3.08, 6.42, 23.3], [2.84, 2.02, 23.3], [0.12, 2.02, 23.3], [5.8, 6.42, 23.3], [4.44, 8.36, 24.66], [1.48, 0.09, 24.66], [1.48, 2.11, 24.78], [4.44, 6.33, 24.78], [4.44, 4.31, 24.89], [1.48, 4.13, 24.89], [4.43, 1.14, 26.16], [1.49, 7.36, 26.2], [2.94, 4.23, 26.21], [5.92, 4.2, 26.22], [0.16, 2.22, 26.23], [5.79, 6.24, 26.22], [3.08, 6.22, 26.17], [2.81, 2.24, 26.31], [1.47, 4.17, 27.63], [4.43, 4.31, 27.52], [4.4, 6.33, 27.57], [1.55, 2.23, 27.84], [1.55, 0.06, 27.88], [4.28, 8.37, 27.8], [1.37, 5.28, 29.31], [4.46, 2.96, 28.93], [5.86, 0.07, 28.79], [2.9, 0.01, 29.27], [3.03, 6.33, 28.93], [2.84, 1.97, 29.39], [0.13, 1.94, 29.0], [5.71, 6.54, 29.03], [5.17, 0.2, 30.54], [4.28, 6.09, 30.33], [5.04, 4.31, 30.41], [0.21, 2.97, 43.46], [0.21, 5.09, 42.18], [0.21, 2.97, 40.89], [0.21, 5.09, 39.6], [0.21, 2.97, 38.31], [0.21, 5.09, 37.02], [0.21, 2.97, 35.74], [0.21, 5.09, 34.45], [0.21, 2.97, 33.16], [0.21, 5.09, 31.87], [0.21, 7.2, 43.46], [0.21, 0.86, 42.18], [0.21, 7.2, 40.89], [0.21, 0.86, 39.6], [0.21, 7.2, 38.31], [0.21, 0.86, 37.02], [0.21, 7.2, 35.74], [0.21, 0.86, 34.45], [0.21, 7.2, 33.16], [0.21, 0.86, 31.87], [2.19, 4.38, 43.46], [2.19, 6.49, 42.18], [2.19, 4.38, 40.89], [2.19, 6.49, 39.6], [2.19, 4.38, 38.31], [2.19, 6.49, 37.02], [2.19, 4.38, 35.74], [2.19, 6.49, 34.45], [2.19, 4.38, 33.16], [2.19, 6.49, 31.87], [2.19, 0.16, 43.46], [2.19, 2.27, 42.18], [2.19, 0.16, 40.89], [2.19, 2.27, 39.6], [2.19, 0.16, 38.31], [2.19, 2.27, 37.02], [2.19, 0.16, 35.74], [2.19, 2.27, 34.45], [2.19, 0.16, 33.16], [2.19, 2.27, 31.87], [4.16, 5.79, 43.46], [4.16, 7.9, 42.18], [4.16, 5.79, 40.89], [4.16, 7.9, 39.6], [4.16, 5.79, 38.31], [4.16, 7.9, 37.02], [4.16, 5.79, 35.74], [4.16, 7.9, 34.45], [4.16, 5.79, 33.16], [4.16, 7.9, 31.87], [4.16, 1.57, 43.46], [4.16, 3.68, 42.18], [4.16, 1.57, 40.89], [4.16, 3.68, 39.6], [4.16, 1.57, 38.31], [4.16, 3.68, 37.02], [4.16, 1.57, 35.74], [4.16, 3.68, 34.45], [4.16, 1.57, 33.16], [4.16, 3.68, 31.87]], "relaxed_positions_A": [[1.48, 0.35, 6.94], [1.48, 2.04, 7.34], [1.48, 3.94, 7.29], [4.44, 1.29, 8.92], [1.48, 7.44, 8.3], [2.82, 4.34, 8.69], [0.14, 4.34, 8.69], [0.08, 2.31, 8.66], [5.89, 6.18, 8.6], [2.99, 6.18, 8.6], [2.89, 2.31, 8.66], [1.48, 4.08, 10.05], [4.44, 4.3, 9.77], [4.44, 6.4, 9.83], [1.48, 2.1, 10.12], [1.48, 0.14, 10.15], [4.44, 8.33, 10.14], [1.48, 5.4, 11.54], [4.44, 3.19, 11.47], [0.01, 8.41, 11.49], [2.95, 8.41, 11.49], [3.12, 6.45, 11.47], [2.86, 1.99, 11.51], [0.11, 1.99, 11.51], [5.76, 6.45, 11.47], [4.44, 8.36, 12.81], [1.48, 0.09, 12.81], [1.48, 2.11, 12.93], [4.44, 6.33, 12.93], [4.44, 4.31, 13.05], [1.48, 4.13, 13.05], [4.44, 1.06, 14.41], [1.48, 7.39, 14.41], [2.96, 4.22, 14.41], [5.92, 4.22, 14.41], [0.12, 2.2, 14.41], [5.8, 6.24, 14.41], [3.08, 6.24, 14.41], [2.84, 2.2, 14.41], [1.48, 4.13, 15.77], [4.44, 4.31, 15.77], [4.44, 6.33, 15.89], [1.48, 2.11, 15.89], [1.48, 0.09, 16.01], [4.44, 8.36, 16.01], [1.48, 5.28, 17.37], [4.44, 3.17, 17.37], [5.92, 8.45, 17.37], [2.96, 8.45, 17.37], [3.08, 6.42, 17.37], [2.84, 2.02, 17.37], [0.12, 2.02, 17.37], [5.8, 6.42, 17.37], [4.44, 8.36, 18.74], [1.48, 0.09, 18.74], [1.48, 2.11, 18.85], [4.44, 6.33, 18.85], [4.44, 4.31, 18.97], [1.48, 4.13, 18.97], [4.44, 1.06, 20.33], [1.48, 7.39, 20.33], [2.96, 4.22, 20.33], [5.92, 4.22, 20.33], [0.12, 2.2, 20.33], [5.8, 6.24, 20.33], [3.08, 6.24, 20.33], [2.84, 2.2, 20.33], [1.48, 4.13, 21.7], [4.44, 4.31, 21.7], [4.44, 6.33, 21.82], [1.48, 2.11, 21.82], [1.48, 0.09, 21.93], [4.44, 8.36, 21.93], [1.48, 5.28, 23.3], [4.44, 3.17, 23.3], [5.92, 8.45, 23.3], [2.96, 8.45, 23.3], [3.08, 6.42, 23.3], [2.84, 2.02, 23.3], [0.12, 2.02, 23.3], [5.8, 6.42, 23.3], [4.44, 8.36, 24.66], [1.48, 0.09, 24.66], [1.48, 2.11, 24.78], [4.44, 6.33, 24.78], [4.44, 4.31, 24.89], [1.48, 4.13, 24.89], [4.44, 1.1, 26.19], [1.5, 7.37, 26.21], [2.96, 4.22, 26.24], [5.93, 4.24, 26.26], [0.14, 2.21, 26.34], [5.82, 6.24, 26.22], [3.06, 6.22, 26.26], [2.86, 2.23, 26.29], [1.5, 4.12, 27.69], [4.44, 4.33, 27.61], [4.42, 6.35, 27.72], [1.57, 2.15, 27.85], [1.66, 0.15, 27.77], [4.39, 8.34, 27.73], [1.5, 5.26, 29.23], [4.63, 3.01, 29.01], [6.02, -0.0, 28.83], [3.04, 0.07, 29.27], [3.05, 6.49, 29.57], [2.96, 2.05, 29.46], [0.25, 1.87, 29.37], [5.98, 6.52, 28.95], [4.75, -0.04, 30.39], [4.91, 6.27, 30.6], [5.2, 4.35, 30.34], [0.34, 2.97, 43.29], [0.34, 5.08, 42.0], [0.34, 2.97, 40.72], [0.34, 5.08, 39.43], [0.34, 2.97, 38.14], [0.33, 5.08, 36.85], [0.37, 2.94, 35.61], [0.38, 5.07, 34.24], [0.48, 2.79, 33.01], [0.57, 4.88, 31.78], [0.34, 7.19, 43.29], [0.34, 0.86, 42.0], [0.34, 7.19, 40.72], [0.34, 0.86, 39.43], [0.34, 7.19, 38.14], [0.33, 0.84, 36.89], [0.36, 7.16, 35.55], [0.25, 0.8, 34.31], [0.33, 7.2, 32.87], [0.18, 1.07, 31.41], [2.31, 4.38, 43.29], [2.31, 6.49, 42.0], [2.31, 4.38, 40.72], [2.31, 6.49, 39.43], [2.31, 4.38, 38.14], [2.32, 6.5, 36.82], [2.32, 4.41, 35.58], [2.3, 6.54, 34.14], [2.42, 4.28, 33.03], [2.36, 6.46, 31.49], [2.31, 0.16, 43.29], [2.31, 2.27, 42.0], [2.31, 0.16, 40.72], [2.31, 2.27, 39.43], [2.31, 0.16, 38.14], [2.32, 2.28, 36.92], [2.28, 0.17, 35.57], [2.34, 2.28, 34.38], [2.09, 0.42, 32.83], [2.34, 2.36, 31.3], [4.29, 5.79, 43.29], [4.29, 7.9, 42.0], [4.29, 5.79, 40.72], [4.29, 7.9, 39.43], [4.29, 5.79, 38.14], [4.29, 7.89, 36.87], [4.28, 5.79, 35.58], [4.24, 7.91, 34.41], [4.31, 5.79, 33.04], [4.14, 8.06, 32.09], [4.29, 1.56, 43.29], [4.29, 3.67, 42.0], [4.29, 1.56, 40.72], [4.29, 3.67, 39.43], [4.29, 1.56, 38.14], [4.29, 3.68, 36.88], [4.28, 1.57, 35.64], [4.37, 3.69, 34.4], [4.22, 1.68, 33.09], [4.41, 3.7, 31.89]], "largest_force_eV_per_A": 0.161}, "notes_on_the_results": {"warnings": ["ZnFe₂O₄'s bare levels, and so the dipole, are those of its partly filled plane, and may be far from a real surface's. So may the line-up, where the crystals hardly bond.", "The Fermi level has reached r²SCAN's own conduction band, whose carriers hold it back, so the barriers are less sure. The edges are read just behind the relaxed atoms.", "Relaxation hadn't settled in the joined cell (0.16 eV/Å)."]}, "run_times": ["structure search with the learned potential PET-MAD and D3 (172 atoms): 332 s on 16 vCPUs (AMD EPYC).", "r²SCAN+rVV10 potentials and edges of a bulk crystal in our DFT code (14 atoms): 14 s on 16 vCPUs (AMD EPYC).", "HSE06 band edges of a bulk crystal in our DFT code (14 atoms): 39 s on 16 vCPUs (Intel Xeon).", "r²SCAN+rVV10 relaxation of a slab in our DFT code, 9 runs (60 to 172 atoms): 127 to 4,074 s each on 16 vCPUs (AMD EPYC, Intel Xeon).", "r²SCAN+rVV10 single point of a slab in our DFT code, 2 runs (172 atoms): 591 to 801 s each on 60 vCPUs (AMD EPYC, Intel Xeon).", "r²SCAN+rVV10 single point of a slab in our DFT code, 3 runs (60 to 112 atoms): 50 to 259 s each on 16 vCPUs (AMD EPYC, Intel Xeon)."]}